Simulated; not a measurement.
{"material": "amorphous Si₇₈Sr₂₂ oxynitride with 18% N", "family": "silicate, aluminate and oxynitride glasses", "design": {"Al": 0, "Mg": 0, "Sr": 22, "La": 0, "Y": 0, "Sc": 0, "Ta": 0, "Ti": 0, "nitrogen": 18}, "nominal_atomic_percent": {"Si": 29.62, "Sr": 8.36, "O": 50.86, "N": 11.16}, "method": "One small cell of this glass, which a learned potential quenched from the melt. r²SCAN in the DFT code relaxed the atoms without spin, in a cell whose volume the potential had set, and HSE06 was run on the result. A gap lies between a cell's highest filled and lowest empty levels at Γ, so tail and defect states count. The formation energy is from the elements' crystals and O₂ and N₂ molecules, with no correction. The quench is many orders of magnitude faster than any real melt's, and the glass has no hydrogen or pores, so a deposited film may be denser or lighter. This composition may crystallise, unmix or lose nitrogen when it is really melted.", "check_against_measurements": "None of these values has been checked against measurements.", "atoms_in_the_cell": {"N": 8, "O": 41, "Si": 23, "Sr": 7}, "shows_crystalline_order": false, "formation_energy_ev_per_atom": -2.685, "r2scan_gap_ev": 3.436, "hse06_gap_ev": 4.36, "relaxation": {"converged": true, "steps": 12, "energy_change_ev": -0.162, "largest_force_left_ev_per_angstrom": 0.048}, "structure_from_the_learned_potential": {"cubic_cell_side_angstrom": 10.425, "positions_angstrom": {"N": [[0.987, 7.171, 10.356], [6.677, 6.818, 2.085], [8.232, 3.168, 9.232], [0.021, 9.733, 3.11], [2.772, 5.408, 9.133], [4.589, 2.164, 2.369], [8.89, 0.08, 4.858], [9.258, 4.36, 3.988]], "O": [[1.893, 5.273, 4.564], [4.177, 1.257, 6.861], [0.341, 2.402, 8.778], [6.401, 6.144, 4.88], [1.412, 10.388, 5.411], [5.327, 4.679, 3.05], [7.867, 10.024, 2.092], [4.402, 7.183, 3.529], [4.271, 5.88, 6.788], [0.07, 8.338, 5.776], [6.957, 8.437, 10.395], [8.816, 4.118, 1.34], [3.523, 1.53, 9.356], [0.474, 9.183, 8.478], [3.042, 2.779, 4.513], [8.145, 2.597, 5.586], [5.124, 6.532, 10.097], [4.788, 9.068, 6.342], [6.377, 3.43, 0.8], [0.897, 6.769, 7.611], [6.074, 1.534, 8.705], [4.672, 3.62, 7.989], [9.497, 8.972, 0.316], [7.476, 5.691, 10.13], [2.3, 0.828, 2.585], [8.348, 0.902, 7.533], [7.816, 0.504, 10.131], [9.485, 4.194, 6.988], [4.135, 0.383, 4.405], [3.126, 6.563, 1.356], [2.43, 3.924, 6.805], [6.379, 0.788, 5.682], [2.252, 8.472, 2.861], [3.959, 4.256, 0.759], [0.583, 2.894, 5.414], [0.717, 3.587, 2.167], [8.696, 7.776, 7.644], [0.044, 4.89, 9.32], [1.38, 9.858, 0.636], [9.126, 1.821, 2.635], [4.384, 8.991, 1.41]], "Si": [[7.726, 4.138, 0.17], [9.001, 0.268, 3.1], [6.572, 6.871, 0.473], [3.505, 1.571, 3.474], [8.048, 9.521, 0.52], [5.846, 6.287, 3.381], [10.221, 8.01, 7.398], [1.956, 3.817, 5.209], [3.681, 7.866, 2.213], [5.079, 3.63, 1.805], [3.758, 5.747, 0.084], [0.066, 9.746, 4.886], [7.703, 1.57, 8.894], [4.586, 2.007, 8.27], [1.51, 9.848, 2.292], [9.493, 3.612, 5.441], [4.872, 0.141, 5.826], [9.782, 3.641, 8.519], [9.592, 3.429, 2.623], [7.969, 1.009, 5.932], [0.54, 8.73, 10.12], [1.138, 6.093, 9.119], [3.514, 4.8, 7.683]], "Sr": [[5.28, 0.498, 0.649], [0.701, 6.015, 2.464], [6.406, 7.305, 7.048], [5.797, 3.833, 5.339], [2.814, 7.509, 5.547], [1.639, 1.029, 7.441], [1.831, 2.51, 0.415]]}}, "structure_relaxed_by_dft": {"cubic_cell_side_angstrom": 10.425, "positions_angstrom": {"N": [[0.808, 7.116, 10.382], [6.719, 6.741, 2.084], [8.236, 3.134, 9.247], [0.049, 9.677, 3.134], [2.757, 5.434, 9.147], [4.511, 2.173, 2.298], [8.946, 0.025, 4.897], [9.194, 4.33, 4.012]], "O": [[1.853, 5.294, 4.585], [4.226, 1.378, 6.805], [0.308, 2.345, 8.66], [6.417, 6.109, 4.876], [1.455, 10.348, 5.414], [5.331, 4.643, 3.069], [7.898, 9.969, 2.133], [4.43, 7.156, 3.529], [4.247, 6.006, 6.842], [0.114, 8.276, 5.774], [7.02, 8.398, 10.413], [8.773, 4.05, 1.371], [3.493, 1.654, 9.294], [0.551, 9.113, 8.455], [2.989, 2.796, 4.47], [8.204, 2.52, 5.635], [5.161, 6.548, 10.079], [4.714, 9.147, 6.358], [6.337, 3.426, 0.78], [0.846, 6.69, 7.629], [6.044, 1.581, 8.674], [4.72, 3.721, 7.979], [9.522, 9.178, 0.235], [7.511, 5.661, 10.125], [2.277, 0.798, 2.603], [8.306, 0.825, 7.586], [7.668, 0.515, 10.185], [9.444, 4.228, 6.992], [4.181, 0.454, 4.378], [3.131, 6.624, 1.319], [2.479, 3.964, 6.792], [6.431, 0.707, 5.679], [2.297, 8.457, 2.919], [3.964, 4.321, 0.754], [0.586, 2.916, 5.451], [0.685, 3.606, 2.202], [8.689, 7.814, 7.621], [0.091, 4.77, 9.344], [1.466, 9.736, 0.648], [9.172, 1.77, 2.7], [4.421, 8.999, 1.451]], "Si": [[7.705, 4.112, 0.183], [9.035, 0.217, 3.13], [6.614, 6.841, 0.474], [3.462, 1.593, 3.448], [8.035, 9.539, 0.545], [5.864, 6.252, 3.373], [10.226, 7.963, 7.39], [1.946, 3.835, 5.213], [3.708, 7.865, 2.234], [5.054, 3.643, 1.795], [3.78, 5.804, 0.076], [0.114, 9.693, 4.904], [7.663, 1.55, 8.916], [4.586, 2.113, 8.231], [1.535, 9.801, 2.299], [9.496, 3.599, 5.46], [4.876, 0.199, 5.81], [9.762, 3.602, 8.484], [9.569, 3.397, 2.657], [8.005, 0.942, 5.972], [0.538, 8.711, 10.109], [1.089, 6.061, 9.147], [3.527, 4.865, 7.675]], "Sr": [[5.121, 0.513, 0.564], [0.557, 6.039, 2.591], [6.422, 7.387, 6.954], [5.966, 3.816, 5.288], [2.823, 7.518, 5.52], [1.691, 0.974, 7.441], [1.793, 2.826, 0.29]]}}, "run_times": ["a learned potential's quench at 7 K/ps in LAMMPS, 4 melts to a run, 4 runs (395 to 398 atoms): 3,407 to 3,484 s each on 4 vCPUs (AMD EPYC).", "a learned potential's quench of 6 small cells in LAMMPS (84 atoms): 216 s on 4 vCPUs (AMD EPYC).", "r²SCAN relaxation, 6 runs (77 to 84 atoms): 22 to 93 s each on 16 vCPUs (AMD EPYC, Intel Xeon).", "r²SCAN single point, 6 runs (77 to 84 atoms): 6 to 8 s each on 16 vCPUs (AMD EPYC, Intel Xeon).", "HSE06 single point, 6 runs (77 to 84 atoms): 11 to 15 s each on 16 vCPUs (AMD EPYC)."]}